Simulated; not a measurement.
{"title": "I dissolved in Ni₂Si, between its sites and at its vacancies", "series": ["I in silicides, at vacancies", "I in silicides, between the sites", "Light impurities in Ni₂Si, at Ni vacancies", "Light impurities in Ni₂Si, at Si vacancies", "Light impurities in Ni₂Si, between the sites"], "method": "Plane-wave PAW DFT in VASP 6.6.1, in a neutral periodic cell of the ideal crystal, of fixed size, with no spin–orbit coupling. The supercells have no spin, though PBEsol tested the guest's main structures for a moment. The learned potentials PET-OMat-S 1.0 and PET-MAD-S 1.6 proposed structures and shaped the optimiser's steps, and give none of the values. r²SCAN relaxed them with quicker settings: a coarse 2×2×2 k-mesh, a smearing of 0.2 eV, a cutoff of 400 eV, and softer PAW datasets, some with fewer semicore shells. Those also gave the guest's force constants, by central differences with the host held still. Its final energies are single points at 500 eV, with the recommended or harder datasets, on a 6×6×5 mesh in the coarse mesh's density (Harris's energy), extrapolated from a smearing of 0.1 eV to none. For those each structure was given any symmetry that it had within 0.1 Å, and stretched to those datasets' lattice, which was relaxed at 800 eV. r²SCAN+rVV10, PBEsol and RPBE gave single points at those structures on the coarse mesh, stretched to each one's own lattice (for r²SCAN+rVV10 only to first order, by the pressure), and take r²SCAN's correction for the mesh and its force constants. Each relaxed its own gases and elements.", "search": "Each potential relaxed the guest from starts all over the crystal and within 2.8 Å of each vacancy, and shook the lowest forms. Forms with a neighbour of another element in the vacancy, and the guest at that neighbour's site, were also sought. r²SCAN screened the unlike low ones by single points, and relaxed the likeliest. A lower form can be missed, and the guest meets no other defect or guest. Twenty random cases were searched again, harder and from another seed but with the same potentials. They gave no lower interstitial, and one trap that was 0.04 eV lower. ", "definitions": "A solution energy is that of putting one guest atom in the crystal, in the lowest form found, and is positive where that costs energy. It's static unless it has the zero-point energies, of the guest and the gas alone. At a vacancy the guest may take the empty site or lie beside it, and the removed atom joins its own pure element (face-centred cubic Ni; diamond-cubic Si), so those energies are lower in a crystal that is poor in that element, and the sites are not for one equilibrium. A binding energy is that gained when an interstitial guest meets a vacancy that is already there. A solubility is the guests per host atom in equilibrium with 1 bar of each named gas, for an ideal gas and guests that don't meet. Above about −2 it only says how far the guest's activity must fall for the solution to be dilute, and any compound that the guest forms with the host would cap it. Values at a temperature count the guest's own harmonic vibrations and its equivalent places, but not the host's vibrations, expansion, melting or changes of phase, which can be worth a decade or two. A relaxation volume is the defect's swelling of the crystal at a fixed shape: the rise in the cell's pressure times its volume, over the bulk modulus for an even scaling of the perfect crystal. A free crystal's can differ much where the crystal is anisotropic or its atoms shift under pressure, and a small one even in sign. The strain energy is roughly what the even swelling would release, and hasn't been taken off.", "known_errors": "We found no sound measurement for this sort of guest and host, so these values are unchecked. In tests, a still finer mesh moved solution and binding energies by up to 0.07 eV (6%) in eight cases, harder datasets at 600 eV by up to 0.04 eV (1%) in six, and a self-consistent density moved five solution energies by up to 0.03 eV (1%). Seventeen metals' vacancies were within 3% of a second program's. The fine mesh's own correction can be 0.6 eV (20 to 60%), so the other methods, which borrow it, aren't wholly independent. The cell's size wasn't tested. Relaxation volumes come from the coarse mesh, and were up to 12% off for five interstitials, and probably about 20% for copper's vacancy, though one doubtful test gave 50%.", "doubts": ["Some of these results are doubtful; see the notes after them."], "host": {"name": "Ni₂Si", "structure": "Co₂Si type", "space_group": "Pnma (62)", "r²SCAN lattice constants, Å": [4.942, 3.697, 7.008], "r²SCAN bulk modulus, under a uniform stretch with no relaxation, GPa": 226, "supercell": "96 sites, about 10 Å or more from their images", "formation energy, eV per atom": {"r²SCAN": -0.54, "r²SCAN+rVV10": -0.55, "PBEsol": -0.63, "RPBE": -0.52}, "r²SCAN mean Bader charges, e": {"Ni": -0.29, "Si": 0.57}}, "forms": {"as an interstitial": {"solution energy, eV": {"from I₂ gas": {"static": {"r²SCAN": 8.61, "r²SCAN+rVV10": 8.48, "PBEsol": 7.95, "RPBE": 7.97}, "with zero-point energies": {"r²SCAN": 8.63, "r²SCAN+rVV10": 8.51, "PBEsol": 7.97, "RPBE": 7.99}}, "from HI, leaving H₂": {"static": {"r²SCAN": 8.68, "r²SCAN+rVV10": 8.55, "PBEsol": 8.03, "RPBE": 8.01}, "with zero-point energies": {"r²SCAN": 8.7, "r²SCAN+rVV10": 8.57, "PBEsol": 8.05, "RPBE": 8.03}}}, "agreement": "r²SCAN, r²SCAN+rVV10, PBEsol and RPBE put the static solution energy from I₂ gas from 7.95 to 8.61 eV, a spread of 8% of r²SCAN's value.", "log₁₀ of the solubility in this form": {"under I₂": {"100 °C": {"r²SCAN": -121.8, "r²SCAN+rVV10": -120.1, "PBEsol": -112.8, "RPBE": -113.2}, "400 °C": {"r²SCAN": -69.7, "r²SCAN+rVV10": -68.8, "PBEsol": -64.7, "RPBE": -65.0}, "800 °C": {"r²SCAN": -45.5, "r²SCAN+rVV10": -44.9, "PBEsol": -42.3, "RPBE": -42.5}}, "under HI and H₂": {"100 °C": {"r²SCAN": -123.5, "r²SCAN+rVV10": -121.7, "PBEsol": -114.6, "RPBE": -114.4}, "400 °C": {"r²SCAN": -70.9, "r²SCAN+rVV10": -69.8, "PBEsol": -65.9, "RPBE": -65.9}, "800 °C": {"r²SCAN": -46.3, "r²SCAN+rVV10": -45.7, "PBEsol": -43.2, "RPBE": -43.2}}}, "r²SCAN's lowest form": {"form": "The guest is on a site of Si, 0.23 Å from its centre. Site with no atom of its own within 0.7 Å: Ni (2.8 Å from the guest). An atom of Si (2.7 Å from the guest) lies off the sites, or shares one. An atom of Ni (3.5 Å from the guest) lies off the sites, or shares one.", "guest's nearest atoms' distances, Å": {"Ni": [2.4, 2.41, 2.47, 2.53, 2.53, 2.58, 2.64, 2.64, 2.64], "Si": [2.72]}, "guest's Bader charge, e": -0.04, "guest's Bader volume, Å³": 17.7, "quanta of the guest's vibrations, meV": [18, 19, 24], "relaxation volume, Å³": 32.3, "strain energy of the fixed cell, eV": 0.72, "atoms around the guest (x y z from it, Å)": "Ni -1.22 1.98 0.56; Ni 0.95 1.80 -1.28; Ni -0.74 -0.10 -2.36; Ni -1.08 -2.18 0.68; Ni -0.22 -0.25 2.50; Ni 1.39 1.68 1.39; Ni -2.60 -0.17 -0.38; Ni 0.40 -2.17 -1.44; Ni 2.61 -0.18 -0.34; Si 1.58 -2.18 0.37; Si -2.50 -0.18 1.95; Si -2.14 1.71 -1.64; Si -2.00 -2.06 -1.61; Ni 1.77 -0.17 -2.83; Si 2.75 -0.17 2.02; Ni 1.54 -1.98 2.42"}, "other low forms": [{"static energy over that form, eV": {"r²SCAN": 0.09, "r²SCAN+rVV10": 0.08, "PBEsol": 0.05, "RPBE": 0.07}, "in r²SCAN": {"form": "The guest is on a site of Si, 0.1 Å from its centre. Site with no atom of its own within 0.7 Å: Ni (4.7 Å from the guest). An atom of Si (3.0 Å from the guest) stands on a site of Ni. An atom of Ni (4.4 Å from the guest) lies off the sites, or shares one. An atom of Ni (5.2 Å from the guest) lies off the sites, or shares one.", "guest's nearest atoms' distances, Å": {"Ni": [2.42, 2.45, 2.45, 2.48, 2.48, 2.63, 2.64, 2.7, 2.7, 2.7], "Si": [3.03, 3.13]}, "guest's Bader charge, e": -0.04, "guest's Bader volume, Å³": 17.6, "quanta of the guest's vibrations, meV": [15, 21, 22], "relaxation volume, Å³": 31.4, "strain energy of the fixed cell, eV": 0.68, "atoms around the guest (x y z from it, Å)": "Ni -0.08 0.00 2.42; Ni -1.21 2.04 0.60; Ni -1.21 -2.04 0.60; Ni 0.86 1.93 -1.31; Ni 0.86 -1.93 -1.31; Ni -2.61 0.00 -0.34; Ni -0.67 0.00 -2.55; Ni 2.69 0.00 -0.23; Ni 1.35 -1.93 1.32; Ni 1.35 1.93 1.32; Si 1.97 0.00 -2.30; Si -2.43 0.00 1.97; Si 2.48 0.00 2.03; Si -2.07 1.84 -1.66; Si -2.07 -1.84 -1.66"}}, {"static energy over that form, eV": {"r²SCAN": 0.1, "r²SCAN+rVV10": 0.08, "PBEsol": 0.07, "RPBE": 0.15}, "in r²SCAN": {"form": "The guest is on a site of Si, 0.25 Å from its centre. Site with no atom of its own within 0.7 Å: Ni (2.5 Å from the guest). An atom of Ni (2.3 Å from the guest) lies off the sites, or shares one. An atom of Si (2.9 Å from the guest) lies off the sites, or shares one.", "guest's nearest atoms' distances, Å": {"Ni": [2.33, 2.35, 2.43, 2.45, 2.51, 2.54, 2.61, 2.66, 2.69, 2.93], "Si": [2.94]}, "guest's Bader charge, e": 0.01, "guest's Bader volume, Å³": 17.2, "quanta of the guest's vibrations, meV": [19, 19, 27], "relaxation volume, Å³": 30.9, "strain energy of the fixed cell, eV": 0.66, "atoms around the guest (x y z from it, Å)": "Ni 1.09 -1.99 -0.55; Ni -0.57 1.95 -1.18; Ni -2.42 -0.12 -0.25; Ni 1.45 1.82 0.79; Ni 1.08 -0.16 -2.26; Ni 0.44 -0.14 2.50; Ni -1.11 1.83 1.50; Ni -1.04 -2.06 -1.33; Ni -1.02 -2.03 1.44; Ni 2.91 -0.17 -0.27; Si 1.46 -2.07 1.49; Ni -1.50 -0.02 -2.73; Si -2.34 -0.12 2.07; Si 2.33 1.72 -1.48; Si 2.77 -0.04 2.13"}}]}, "at the Ni vacancy": {"site": "Ni has 2 kinds of site, and its lowest vacancy found is on the Wyckoff site 4c alone, and on another site 4c with the guest, so the binding energy includes that move.", "lone vacancy's formation energy, eV": {"r²SCAN": 1.18, "r²SCAN+rVV10": 1.23, "PBEsol": 1.28, "RPBE": 1.16}, "solution energy, with the making of the vacancy, eV": {"from I₂ gas": {"static": {"r²SCAN": 6.78, "r²SCAN+rVV10": 6.58, "PBEsol": 6.05, "RPBE": 6.46}, "with zero-point energies": {"r²SCAN": 6.8, "r²SCAN+rVV10": 6.61, "PBEsol": 6.08, "RPBE": 6.48}}, "from HI, leaving H₂": {"static": {"r²SCAN": 6.86, "r²SCAN+rVV10": 6.65, "PBEsol": 6.14, "RPBE": 6.5}, "with zero-point energies": {"r²SCAN": 6.88, "r²SCAN+rVV10": 6.67, "PBEsol": 6.16, "RPBE": 6.52}}}, "binding energy, eV": {"static": {"r²SCAN": 3.01, "r²SCAN+rVV10": 3.13, "PBEsol": 3.17, "RPBE": 2.68}, "with zero-point energies": {"r²SCAN": 3.01, "r²SCAN+rVV10": 3.13, "PBEsol": 3.17, "RPBE": 2.68}}, "agreement": "r²SCAN, r²SCAN+rVV10, PBEsol and RPBE put the static binding energy from 2.68 to 3.17 eV, a spread of 16% of r²SCAN's value.", "log₁₀ of the vacancies per host atom that would trap half of the guests": {"100 °C": {"r²SCAN": -40.8, "r²SCAN+rVV10": -42.4, "PBEsol": -42.9, "RPBE": -36.3}, "400 °C": {"r²SCAN": -22.6, "r²SCAN+rVV10": -23.5, "PBEsol": -23.7, "RPBE": -20.1}, "800 °C": {"r²SCAN": -14.1, "r²SCAN+rVV10": -14.6, "PBEsol": -14.8, "RPBE": -12.6}}, "in r²SCAN": {"form": "The guest is on a site of Si, 0.1 Å from its centre. An atom of Si (2.9 Å from the guest) stands on a site of Ni.", "guest's nearest atoms' distances, Å": {"Ni": [2.38, 2.47, 2.47, 2.48, 2.49, 2.49, 2.61, 2.61, 2.79], "Si": [2.92]}, "guest's Bader charge, e": -0.06, "guest's Bader volume, Å³": 17.8, "quanta of the guest's vibrations, meV": [18, 22, 22], "relaxation volume, Å³": 17.2, "strain energy of the fixed cell, eV": 0.2, "atoms around the guest (x y z from it, Å)": "Ni -0.25 0.00 -2.36; Ni -1.32 -2.03 -0.50; Ni -1.32 2.03 -0.50; Ni 2.43 0.00 0.48; Ni 0.63 1.96 1.39; Ni 0.63 -1.96 1.39; Ni 1.26 -1.90 -1.28; Ni 1.26 1.90 -1.28; Ni -2.75 0.00 0.46; Si -0.91 0.00 2.78; Si 2.55 0.00 -1.85; Si -2.57 0.00 -1.85; Ni 1.52 0.00 2.91; Si -2.16 -1.92 1.70; Si -2.16 1.92 1.70"}}, "at the Si vacancy": {"lone vacancy's formation energy, eV": {"r²SCAN": 2.07, "r²SCAN+rVV10": 2.19, "PBEsol": 2.38, "RPBE": 1.83}, "solution energy, with the making of the vacancy, eV": {"from I₂ gas": {"static": {"r²SCAN": 5.13, "r²SCAN+rVV10": 4.95, "PBEsol": 4.69, "RPBE": 4.98}, "with zero-point energies": {"r²SCAN": 5.15, "r²SCAN+rVV10": 4.98, "PBEsol": 4.72, "RPBE": 5.0}}, "from HI, leaving H₂": {"static": {"r²SCAN": 5.2, "r²SCAN+rVV10": 5.02, "PBEsol": 4.78, "RPBE": 5.02}, "with zero-point energies": {"r²SCAN": 5.23, "r²SCAN+rVV10": 5.04, "PBEsol": 4.8, "RPBE": 5.04}}}, "binding energy, eV": {"static": {"r²SCAN": 5.55, "r²SCAN+rVV10": 5.72, "PBEsol": 5.63, "RPBE": 4.82}, "with zero-point energies": {"r²SCAN": 5.55, "r²SCAN+rVV10": 5.72, "PBEsol": 5.63, "RPBE": 4.82}}, "agreement": "r²SCAN, r²SCAN+rVV10, PBEsol and RPBE put the static binding energy from 4.82 to 5.72 eV, a spread of 16% of r²SCAN's value.", "log₁₀ of the vacancies per host atom that would trap half of the guests": {"100 °C": {"r²SCAN": -75.0, "r²SCAN+rVV10": -77.3, "PBEsol": -76.0, "RPBE": -65.2}, "400 °C": {"r²SCAN": -41.5, "r²SCAN+rVV10": -42.8, "PBEsol": -42.1, "RPBE": -36.1}, "800 °C": {"r²SCAN": -26.0, "r²SCAN+rVV10": -26.8, "PBEsol": -26.3, "RPBE": -22.6}}, "in r²SCAN": {"form": "The guest is on a site of Si, 0.02 Å from its centre.", "guest's nearest atoms' distances, Å": {"Ni": [2.43, 2.43, 2.43, 2.47, 2.47, 2.48, 2.49, 2.67, 2.67, 2.74]}, "guest's Bader charge, e": -0.06, "guest's Bader volume, Å³": 17.4, "quanta of the guest's vibrations, meV": [18, 22, 23], "relaxation volume, Å³": 13.3, "strain energy of the fixed cell, eV": 0.12, "atoms around the guest (x y z from it, Å)": "Ni 0.71 1.96 1.25; Ni 0.71 -1.96 1.25; Ni -0.23 0.00 -2.42; Ni -1.29 -2.02 -0.62; Ni -1.29 2.02 -0.62; Ni -0.86 0.00 2.33; Ni 2.46 0.00 0.38; Ni 1.26 -1.91 -1.38; Ni 1.26 1.91 -1.38; Ni -2.71 0.00 0.38; Si 2.55 0.00 -1.95; Si -2.55 0.00 -1.95; Si -2.17 -1.88 1.63; Si -2.17 1.88 1.63; Ni 1.66 0.00 2.86"}}}, "notes_on_the_results": {"doubts": ["With the lowest interstitial the whole cell distorts (its far half by 0.11 Å), so its energy may depend much on the cell's size.", "The fixed cell holds 0.72 eV of strain with the lowest interstitial, and in a larger one its energy would probably be lower by half of that or more."]}, "run_times": ["a perfect crystal, relaxed in r²SCAN in VASP, 4 runs (1 to 12 atoms): 64 to 1,853 s each on 32 vCPUs (AMD EPYC, Intel Xeon).", "a perfect crystal, relaxed in PBEsol in VASP, 3 runs (1 to 12 atoms): 35 to 659 s each on 32 vCPUs (AMD EPYC, Intel Xeon).", "a perfect crystal, relaxed in RPBE in VASP, 3 runs (1 to 12 atoms): 33 to 1,436 s each on 32 vCPUs (AMD EPYC, Intel Xeon).", "a perfect crystal, relaxed in r²SCAN+rVV10 in VASP, 3 runs (1 to 12 atoms): 77 to 718 s each on 32 vCPUs (AMD EPYC, Intel Xeon).", "a reference gas, relaxed in r²SCAN in VASP, with its vibrations, 3 runs (2 atoms): 191 to 381 s each on 16 vCPUs (AMD EPYC, Intel Xeon).", "a reference gas, relaxed in PBEsol in VASP, with its vibrations, 3 runs (2 atoms): 65 to 195 s each on 16 vCPUs (AMD EPYC).", "a reference gas, relaxed in RPBE in VASP, with its vibrations, 3 runs (2 atoms): 65 to 102 s each on 16 vCPUs (AMD EPYC).", "a reference gas, relaxed in r²SCAN+rVV10 in VASP, with its vibrations, 3 runs (2 atoms): 435 to 550 s each on 16 vCPUs (AMD EPYC, Intel Xeon).", "single points in r²SCAN and r²SCAN+rVV10 in VASP, with Bader charges by critic2, and r²SCAN's levels on the fine mesh, 14 runs (95 to 97 atoms): 2,803 to 5,682 s each on 32 vCPUs (AMD EPYC, Intel Xeon).", "a PBEsol single point in VASP, on the coarse mesh, 14 runs (95 to 97 atoms): 372 to 827 s each on 16 vCPUs (AMD EPYC, Intel Xeon).", "a RPBE single point in VASP, on the coarse mesh, 14 runs (95 to 97 atoms): 431 to 1,406 s each on 16 vCPUs (AMD EPYC, Intel Xeon).", "a search for forms and paths with the learned potential PET-OMat-S 1.0, which only proposes structures (97 atoms): 1,542 s on 8 vCPUs (AMD EPYC).", "a search for forms and paths with the learned potential PET-MAD-S 1.6, which only proposes structures (97 atoms): 2,450 s on 8 vCPUs (Intel Xeon).", "the choice of the next runs, with any further paths from the learned potential PET-OMat-S 1.0, 15 runs: 2 to 209 s each on 4 vCPUs (AMD EPYC, Intel Xeon).", "a r²SCAN single point in VASP, to screen a proposed structure, 128 runs (95 to 97 atoms): 400 to 1,928 s each on 16 vCPUs (AMD EPYC, Intel Xeon).", "a r²SCAN relaxation in VASP, with the guest's force constants, 6 runs (96 to 97 atoms): 908 to 2,162 s each on 32 vCPUs (AMD EPYC, Intel Xeon).", "a r²SCAN search for a saddle in VASP, with the guest's force constants and a descent to its ends, 10 runs (97 atoms): 1,173 to 15,102 s each on 32 vCPUs (AMD EPYC, Intel Xeon).", "a r²SCAN search for a saddle in VASP, from an elastic band, with the guest's force constants and a descent to its ends, 2 runs (97 atoms): 15,533 to 19,964 s each on 32 vCPUs (AMD EPYC, Intel Xeon).", "PBEsol single points in VASP, with and without spin, 4 runs (96 to 97 atoms): 1,398 to 2,483 s each on 16 vCPUs (AMD EPYC, Intel Xeon).", "a search for single sites' forms with the learned potential PET-MAD-S 1.6, which only proposes structures, 2 runs (95 atoms): 333 to 685 s each on 4 vCPUs (AMD EPYC).", "a search for single sites' forms with the learned potential PET-OMat-S 1.0, which only proposes structures, 2 runs (95 atoms): 196 to 494 s each on 4 vCPUs (AMD EPYC).", "a r²SCAN relaxation in VASP, 4 runs (95 atoms): 581 to 1,068 s each on 32 vCPUs (AMD EPYC, Intel Xeon).", "a search for the guest's forms at a vacancy with the learned potential PET-OMat-S 1.0, which only proposes structures, 4 runs (96 atoms): 121 to 364 s each on 8 vCPUs (AMD EPYC).", "a search for the guest's forms at a vacancy with the learned potential PET-MAD-S 1.6, which only proposes structures, 2 runs (96 atoms): 168 to 279 s each on 8 vCPUs (AMD EPYC, Intel Xeon)."]}